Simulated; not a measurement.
{"formula": "Rh2InP", "space_group": "Pmmn", "property": "plasma frequency and Fermi velocity", "method": {"name": "r²SCAN", "program": "The DFT code and BoltzTraP2 26.3.1", "known_error": "In our tests on 28 metals, its plasma frequencies missed the measured ones by 13% in the median and were mostly too high, most of all in the magnets Fe and FeSn, at 1.7 and 2.6 times the measured."}, "notes": ["BoltzTraP2 interpolated the bands from 660 irreducible k-points. The sums over the Fermi surface are at 300 K, without spin–orbit coupling. The plasma frequency is Drude's, unscreened. All electrons are taken to have one mean free path λ, which isn't calculated. Correlations that make electrons heavier are left out."], "values": {"plasma_frequency_eV": 5.18, "rms_fermi_velocity_1e5_m_per_s": 7.67, "resistivity_times_mean_free_path_1e-16_ohm_m2": 14.4, "lowest_plasma_frequency_eV": 4.14, "highest_plasma_frequency_eV": 6.19, "resistivity_times_mean_free_path_along_best_axis_1e-16_ohm_m2": 10.4, "resistivity_times_mean_free_path_along_worst_axis_1e-16_ohm_m2": 22.1}, "structure": {"origin_choice": 2, "cell": {"a": 3.547, "b": 5.626, "c": 6.552}, "sites": [["Rh", "4e", 0.25, 0.0051, 0.182], ["In", "2a", 0.25, 0.25, 0.5608], ["P", "2b", 0.25, 0.75, 0.8999]], "relaxed_in": "r²SCAN", "starting_structure": "a guess, made by putting other elements into another crystal's structure, and relaxing or resizing it with learned potentials"}, "ground_state": {"method": "r²SCAN", "program": "dft", "energy_above_hull_meV_per_atom": 0, "magnetic_order": "none"}, "notes_on_the_results": {"notes": ["The plasma frequency is 6.19 eV along a, 5.00 along c and 4.14 along b, with a root mean square of 5.18. On their own k-mesh, these sums have 0.28 states per eV and atom at the Fermi level.", "The resistivity times λ is 10.4 × 10⁻¹⁶ Ω m² along a, 15.1 along c and 22.1 along b, with a harmonic mean of 14.4."]}, "run_times": {"this_property": ["r²SCAN single point with band energies (8 atoms, 320 k-points, bands at 105 k-points): 20 s on 4 vCPUs (AMD EPYC).", "r²SCAN single point with band energies, 4 runs (8 atoms, 320 k-points): from 9 s (bands at 252 k-points) to 15 s (bands at 660 k-points) on 16 vCPUs (AMD EPYC), summing to 47 s.", "BoltzTraP2, band interpolation and Boltzmann transport, 3 runs (8 atoms): from 7 s (4 bands, 105 irreducible k-points) to 9 s (5 bands, 660 irreducible k-points) on 4 vCPUs (AMD EPYC), summing to 24 s.", "Together these used 15 vCPU-minutes."]}}